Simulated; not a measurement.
{"material": "amorphous Ge₁₇Sb₅Te₆₁.₆Se₁₆.₄", "family": "chalcogenide glasses", "design": {"Ge": 17, "As": 0, "Sb": 5, "Si": 0, "Ga": 0, "chalcogens": {"Te": 79, "Se": 21}}, "nominal_atomic_percent": {"Ge": 17, "Sb": 5, "Te": 61.62, "Se": 16.38}, "method": "One small cell of this glass, which a learned potential quenched from the melt. r²SCAN-D3 in the DFT code relaxed the atoms without spin, in a cell whose volume the potential had set, and HSE06 was run on the result. A gap lies between a cell's highest filled and lowest empty levels at Γ. The gap without tail states leaves about four orbitals per hundred atoms out of each band. The formation energy is from the elements' crystals, with no correction. The quench is many orders of magnitude faster than any real melt's, and the glass has no hydrogen or pores, so a deposited film may be denser or lighter. This composition may crystallise or unmix when it is really melted. In tests r²SCAN-D3 lowered the potential's resting cells by 20 to 75 meV/atom, so the potential's structures are approximate.", "check_against_measurements": "None of these values has been checked against measurements.", "atoms_in_the_cell": {"Ge": 13, "Sb": 4, "Se": 13, "Te": 48}, "shows_crystalline_order": false, "formation_energy_ev_per_atom": 0.004, "r2scan_gap_ev": 0.264, "r2scan_gap_without_tail_states_ev": 1.134, "hse06_gap_ev": 0.48, "hse06_gap_without_tail_states_ev": 1.509, "relaxation": {"converged": true, "steps": 38, "energy_change_ev": -3.062, "largest_force_left_ev_per_angstrom": 0.063}, "structure_from_the_learned_potential": {"cubic_cell_side_angstrom": 13.957, "positions_angstrom": {"Ge": [[13.169, 0.119, 8.883], [7.052, 11.77, 6.636], [0.355, 11.01, 2.7], [7.356, 1.301, 11.172], [12.334, 11.347, 11.455], [4.856, 6.777, 10.086], [13.077, 6.424, 1.148], [10.423, 11.696, 8.352], [2.96, 5.743, 1.411], [6.935, 10.1, 8.539], [7.084, 13.268, 9.739], [11.212, 10.149, 1.332], [11.967, 13.89, 2.004]], "Sb": [[10.424, 2.761, 11.558], [10.896, 3.301, 2.794], [8.362, 8.463, 5.425], [12.798, 0.798, 5.532]], "Se": [[8.373, 8.284, 8.031], [11.044, 6.019, 2.244], [0.241, 13.409, 2.849], [8.976, 0.934, 12.864], [8.078, 13.732, 7.614], [8.848, 11.023, 5.234], [12.247, 10.076, 3.465], [8.059, 11.189, 10.394], [11.049, 12.342, 0.403], [11.625, 1.666, 7.645], [5.278, 1.952, 12.162], [11.117, 13.232, 10.299], [12.151, 1.98, 0.825]], "Te": [[10.791, 5.107, 7.413], [7.285, 10.627, 0.109], [2.735, 4.14, 5.29], [13.226, 3.48, 4.389], [1.286, 8.257, 10.881], [4.493, 12.901, 9.546], [5.256, 10.927, 1.934], [10.305, 0.36, 4.01], [6.939, 1.183, 3.203], [6.853, 2.899, 5.458], [0.509, 7.15, 6.81], [3.859, 7.595, 13.726], [1.204, 10.429, 0.278], [4.127, 6.972, 6.528], [10.482, 6.933, 11.036], [2.879, 1.575, 4.175], [1.135, 3.602, 7.627], [11.633, 9.53, 9.566], [8.377, 3.172, 9.66], [5.557, 8.897, 5.112], [4.693, 9.384, 9.657], [5.901, 5.451, 8.072], [0.918, 12.052, 10.571], [4.373, 1.775, 1.848], [8.882, 8.979, 1.603], [5.112, 12.927, 5.219], [2.208, 9.943, 4.234], [1.053, 6.841, 2.843], [7.987, 3.207, 1.063], [2.025, 3.54, 0.357], [11.76, 7.417, 6.261], [12.764, 11.97, 6.893], [0.967, 9.454, 8.36], [8.869, 4.692, 5.017], [3.361, 12.284, 0.438], [1.608, 0.895, 7.257], [0.014, 2.105, 10.738], [4.862, 5.191, 3.15], [12.324, 5.231, 9.904], [12.587, 8.615, 13.627], [1.039, 0.206, 12.43], [4.071, 1.669, 9.907], [7.316, 5.774, 1.978], [13.799, 4.844, 13.128], [2.753, 11.801, 6.225], [9.445, 4.989, 12.981], [5.884, 6.251, 12.436], [2.382, 5.857, 10.16]]}}, "structure_relaxed_by_dft": {"cubic_cell_side_angstrom": 13.957, "positions_angstrom": {"Ge": [[12.943, 13.695, 8.741], [6.557, 11.904, 6.844], [0.319, 11.053, 2.633], [7.576, 1.218, 11.355], [12.141, 11.095, 11.314], [5.215, 6.889, 10.62], [13.166, 6.468, 0.983], [10.159, 11.493, 8.331], [3.033, 5.918, 1.548], [6.828, 10.015, 8.518], [7.08, 13.089, 10.053], [11.269, 10.18, 0.998], [11.991, 13.883, 1.846]], "Sb": [[10.518, 3.278, 11.541], [10.854, 3.3, 2.683], [7.917, 8.853, 5.027], [12.697, 0.573, 5.491]], "Se": [[8.532, 8.625, 7.539], [11.17, 5.884, 2.087], [0.239, 13.449, 2.672], [9.052, 1.216, 13.167], [7.828, 13.689, 7.858], [7.96, 11.429, 4.934], [12.155, 10.08, 3.188], [8.09, 10.926, 10.411], [11.472, 12.386, 0.051], [11.276, 1.252, 7.507], [5.493, 2.158, 12.016], [11.009, 13.038, 10.228], [12.321, 2.048, 0.833]], "Te": [[11.339, 4.379, 6.817], [7.612, 11.865, 0.705], [2.69, 4.052, 5.173], [13.039, 3.461, 4.617], [1.252, 7.3, 10.517], [4.489, 12.775, 10.131], [5.491, 11.567, 2.42], [10.378, 0.029, 3.866], [7.003, 1.222, 3.31], [7.136, 2.981, 5.391], [0.481, 6.706, 6.406], [3.902, 7.98, 0.227], [1.402, 10.468, 0.296], [5.143, 6.165, 6.776], [9.934, 7.715, 10.587], [2.762, 1.497, 4.013], [0.666, 3.268, 8.674], [11.791, 9.374, 9.229], [8.692, 2.657, 9.526], [5.176, 8.723, 5.673], [4.637, 9.34, 9.822], [6.772, 5.68, 8.95], [0.631, 11.805, 10.357], [4.577, 1.837, 2.013], [8.843, 9.387, 0.563], [4.59, 13.295, 5.778], [2.032, 10.117, 4.354], [0.956, 6.839, 2.826], [8.07, 3.566, 0.705], [2.225, 3.74, 0.316], [11.692, 7.056, 6.078], [12.713, 11.699, 6.838], [1.604, 8.529, 8.047], [8.727, 5.111, 4.561], [3.383, 12.377, 0.841], [1.374, 0.995, 7.282], [13.56, 1.832, 10.814], [4.633, 5.174, 3.528], [11.451, 5.53, 9.796], [12.656, 8.575, 13.41], [1.142, 13.9, 12.095], [4.413, 1.581, 9.787], [7.418, 5.998, 2.207], [0.129, 4.98, 12.998], [2.248, 11.959, 6.415], [9.204, 5.375, 12.838], [6.173, 6.851, 13.071], [3.15, 5.359, 10.285]]}}, "run_times": ["a learned potential's quench at 0.5 K/ps in LAMMPS, 4 melts to a run, 4 runs (399 to 401 atoms): 5,211 to 5,506 s each on 4 vCPUs (AMD EPYC, Intel Xeon).", "a learned potential's quench of 6 small cells in LAMMPS (81 atoms): 187 s on 4 vCPUs (Intel Xeon).", "r²SCAN-D3 relaxation, 6 runs (78 to 81 atoms): 214 to 594 s each on 16 vCPUs (AMD EPYC, Intel Xeon).", "r²SCAN-D3 single point, 6 runs (78 to 81 atoms): 15 to 26 s each on 16 vCPUs (AMD EPYC, Intel Xeon).", "HSE06 single point, 6 runs (78 to 81 atoms): 36 to 61 s each on 16 vCPUs (AMD EPYC)."]}